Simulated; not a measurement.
{"material": "I4₁md NbP(001) on Fm-3m CsH(100)", "family": "metals on semiconductors and insulators", "design": {"substrate": "CsH", "film": "NbP", "fit": 1}, "method": "One abrupt interface between two stoichiometric slabs in vacuum, at 0 K, with the film strained to the substrate. The bulk runs that line the slabs up are on that build too, but HSE06's edges are from an earlier one, and keep the places that they have there against the middle of r²SCAN+rVV10's gap. Indices are on the axes of each space group's standard setting. Each crystal was relaxed beforehand in r²SCAN+rVV10 in VASP. The learned potential PET-MAD ranked its faces and endings, and with D3 chose the arrangement, and but for magnetic metals and some other magnets set the film's thinning and inner displacements and each slab's far face, which DFT holds as they are. On earlier builds of our DFT code (PAW, 480 eV, dipole correction), r²SCAN+rVV10 first relaxed up to 6 Å on each side of the interface, and the same atoms of each slab alone, for up to three pairs of endings. The reported pair is the one that then had the highest work of separation less the cost of its two cuts, which is the potential's less what the bare slabs gain in DFT. The (001) of NbP is cut with its metal outermost. Wherever its bare slab's outer plane isn't yet wholly of P, the method starts that slab again with its outer bilayer slid and turned over, so that each Nb lies over an atom of P in the next bilayer, and each P over one of Nb. The film is then joined to the substrate again. PET-MAD, with D3, tries 48 placings of the two relaxed slabs as rigid bodies, and r²SCAN+rVV10 relaxes the best. That cell ends 0.63 J/m² below the first, so it's reported, and its positions from the learned potential are that placing's. In the reported joined cell, NbP's outer plane is wholly of P. The other bare slab is the search's own, and may not be its lowest. Band edges are those of the unstrained bulk crystals in HSE06, plus any spin–orbit shift, lined up by the atoms' potentials in each slab's middle, and followed to the interface along any field there. The spin–orbit shifts of CsH are from r²SCAN in VASP.", "check_against_measurements": {"summary": "The barriers were compared with published measurements on 249 pairs, whatever face was measured and with a pair's two barriers related by its measured gap, and were 0.45 eV off for electrons and 0.53 for holes (root mean square), with the largest misses on wide gaps. Their differences between two substrates under one metal beat predicting none, though for electrons only narrowly without the gaps of over 5 eV, but those between two metals on one substrate didn't: they were 0.44 eV off against 0.38, though 70% of those measured at 0.2 eV or more had the right sign. The works were compared with those of 62 pairs, mostly from liquid drops on ceramics or glass and then raised by 28% (the median by which the solid metals' calculated surface energies exceed their liquids' measured surface tensions), and were 0.76 J/m² too high on average, most of all on nitrides, SiC and diamond, and their differences were worse than predicting none (1.04 against 0.54 J/m²). The dipole is unchecked. Where two metals' barriers were calculated to differ by 0.65 eV or more, the measured difference was typically a third of that, so a ranking of metals is the calculation's, and may not hold in real contacts. The 25 electron barriers that were calculated at 0.6 eV or less, with 1.5 eV or more for holes, were 0.5 eV too low on average. About a fifth of the library was added after this comparison: most of its magnets, ordered alloys and semimetals, every crystal of over 24 atoms, and those with Pr, Nd or a noble gas. Eleven electron barriers with those metals, seven of them Cr's, were then 0.77 eV off, or 0.43 without Cr on BN, which was 2.2 eV too low. Three more were stopped unfinished.", "properties": {"electron barrier": {"bar": "missed, with an error in a change of substrate of 0.63 eV, against a bar of 0.40 and 1.31 for predicting no change", "least_change_taken_as_resolved": "0.65 eV"}, "hole barrier": {"bar": "missed, with an error in a change of substrate of 0.80 eV, against a bar of 0.40 and 1.71 for predicting no change", "least_change_taken_as_resolved": "0.8 eV"}}, "failed": {"a barrier's change between two metals on one substrate": "an error of 0.44 eV, against a bar of 0.40 and 0.38 for predicting no change", "work of separation": "an error in a change of 1.04 J/m², against a bar of 0.45 and 0.54 for predicting no change"}}, "known_limit": "Against measurements of liquid metals on crystals with a gap, this method's works of separation did worse than predicting no change. They are those of ideal, clean faces, and can be many times the measured ones, above all on diamond, SiC and nitrides. Our DFT code often warns that a k-mesh, which is shifted off Γ, lacks the crystal's symmetry. For 107 bulk crystals with that warning, the HSE06 gaps were within 0.1 eV of VASP's. Its effect on the slabs is untested.", "warnings": ["Nothing tests how far the two crystals would react in time, or whether this interface could be grown. Other faces, endings or oxygen contents can give very different values."], "caution": "Some of these results are doubtful; see the notes after them.", "substrate": {"formula": "CsH", "space_group": "Fm-3m", "lattice_lengths_A": [6.315, 6.315, 6.315], "face": "(100)", "cells_in_the_ending": 1, "outer_planes_before_relaxing": "CsH, CsH at 3.2 Å", "on_the_relaxed_bare_face": "each element's outermost atom lies at a depth of 0.0 Å for Cs and 0.1 Å for H", "hse06_gap_eV": 3.22, "r2scan_rvv10_gap_without_spin_orbit_coupling_eV": 2.56, "spin_orbit_coupling_included": true, "bare_ionisation_energy_eV": 3.62, "bare_electron_affinity_eV": 0.4}, "film": {"formula": "NbP", "space_group": "I4_1md", "lattice_lengths_A": [3.334, 3.334, 11.399], "face": "(001)", "cells_in_the_ending": 1, "outer_planes_before_relaxing": "Nb, P at 0.9 Å, Nb at 2.8 Å", "on_the_relaxed_bare_face": "each element's outermost atom lies at a depth of 0.0 Å for P and 0.9 Å for Nb", "note": "The lattice lengths are the unstrained crystal's, and the bare levels the strained film's.", "bare_work_function_eV": 4.58}, "fit": "9 cells of NbP(001) on 5 of CsH(100), with [100] along [01-3], in 99.7 Å² and 150 atoms; the film is strained by −0.2% and −0.2% in the plane and +0.3% along its normal", "values": {"electron_barrier_eV": 2.72, "hole_barrier_eV": 0.5, "work_of_separation_J_per_m2": 0.33, "shortest_distance_across_A": 3.43, "interface_dipole_eV": 1.47}, "standard_errors": {}, "definitions": {"electron_barrier_eV": "The substrate's conduction edge less the Fermi level.", "hole_barrier_eV": "The Fermi level less the substrate's valence edge.", "work_of_separation_J_per_m2": "The energy to part the interface into two relaxed slabs, with the film still strained.", "shortest_distance_across_A": "The shortest distance between an atom of the substrate and one of the film.", "interface_dipole_eV": "How far joining raises the film's levels against the substrate's, from where a common vacuum level puts them."}, "search": ["the learned potential PET-MAD, with D3's dispersion, relaxed 32 placings, and has a work of separation of 1.21 J/m² for the first joined cell, against its own bare slabs", "CsH ends, before relaxing and in one cell of its face, in CsH, CsH at 3.2 Å", "NbP ends, before relaxing and in one cell of its face, in Nb, P at 0.9 Å, Nb at 2.8 Å"], "other_endings": [], "bonding": "shortest distance across 3.43 Å (P–H, the film's atom first); contacts within 1.17 times their covalent radii and 0.7 Å of both atoms' shortest: P–Cs 10.0 per nm² at 3.53–4.09 Å, Nb–Cs 1.0 per nm² at 4.12 Å", "structure": {"cell_A": [[4.465, 8.93, 0.0], [-8.93, 4.465, 0.0], [0.0, 0.0, 44.8]], "symbols": "Cs H Cs H Cs H Cs H Cs H Cs H Cs H Cs H Cs H Cs H Cs H Cs H Cs H Cs H Cs H Cs H Cs H Cs H Cs H Cs H Cs H Cs H Cs H Cs H Cs H Cs H Cs H Cs H Cs H Cs H P Nb P Nb P Nb P Nb P Nb P Nb P Nb P Nb P Nb P Nb P Nb P Nb P Nb P Nb P Nb P Nb P Nb P Nb P Nb P Nb P Nb P Nb P Nb P Nb P Nb P Nb P Nb P Nb P Nb P Nb P Nb P Nb P Nb P Nb P Nb P Nb P Nb P Nb P Nb P Nb P Nb P Nb P Nb P Nb P Nb", "substrate_atoms": 60, "positions_from_the_learned_potential_A": [[-2.23, 6.7, 6.75], [-4.47, 8.92, 6.81], [-4.45, 4.47, 9.9], [-2.24, 6.7, 9.89], [-2.23, 6.7, 13.07], [-4.47, 4.47, 13.07], [-4.47, 4.47, 16.23], [-2.23, 6.7, 16.23], [-2.24, 6.71, 19.4], [-4.48, 4.49, 19.43], [-4.46, 4.48, 22.58], [-2.23, 6.71, 22.48], [-2.23, 11.16, 6.75], [4.46, 8.92, 6.81], [-4.45, 8.94, 9.9], [-2.24, 11.16, 9.89], [-2.23, 11.16, 13.07], [-4.47, 8.93, 13.07], [-4.47, 8.93, 16.23], [-2.23, 11.16, 16.23], [-2.24, 11.19, 19.4], [-4.47, 8.95, 19.44], [-4.45, 8.95, 22.61], [-2.22, 11.18, 22.49], [-6.7, 6.7, 6.75], [-0.01, 4.46, 6.81], [-8.92, 4.47, 9.9], [-6.71, 6.7, 9.89], [-6.7, 6.7, 13.07], [0.0, 0.0, 13.07], [0.0, 0.0, 16.23], [-6.7, 6.7, 16.23], [-6.69, 6.72, 19.41], [-0.01, 0.02, 19.43], [-0.0, 0.02, 22.59], [-6.69, 6.72, 22.5], [2.23, 6.7, 6.75], [-0.01, 8.92, 6.81], [0.01, 4.47, 9.9], [2.22, 6.7, 9.89], [2.23, 6.7, 13.07], [-0.0, 4.47, 13.07], [-0.0, 4.47, 16.23], [2.23, 6.7, 16.23], [2.23, 6.72, 19.39], [-0.01, 4.48, 19.43], [0.01, 4.49, 22.58], [2.24, 6.72, 22.48], [-2.23, 2.23, 6.75], [-4.47, 4.46, 6.81], [0.01, 8.94, 9.9], [-2.24, 2.23, 9.89], [-2.23, 2.23, 13.07], [0.0, 8.93, 13.07], [0.0, 8.93, 16.23], [-2.23, 2.23, 16.23], [-2.24, 2.25, 19.39], [-0.01, 8.95, 19.44], [0.01, 8.93, 22.59], [-2.22, 2.26, 22.47], [-3.81, 4.22, 38.05], [-1.57, 4.97, 37.16], [-5.29, 4.97, 35.23], [-3.06, 5.71, 34.26], [-6.04, 3.48, 32.37], [-3.8, 4.22, 31.42], [-4.55, 2.74, 29.53], [-2.32, 3.48, 28.63], [0.66, 1.99, 25.92], [-4.55, 10.18, 26.8], [-2.32, 7.2, 38.05], [-0.08, 7.94, 37.16], [-3.81, 7.94, 35.23], [-1.57, 8.69, 34.26], [-4.55, 6.46, 32.37], [-2.32, 7.2, 31.42], [-3.06, 5.71, 29.53], [-0.83, 6.46, 28.63], [0.66, 9.44, 25.92], [-4.55, 2.74, 26.8], [-0.83, 10.18, 38.05], [-3.06, 1.99, 37.16], [-2.32, 10.92, 35.23], [-4.55, 2.73, 34.26], [-3.06, 9.44, 32.37], [-0.83, 10.18, 31.42], [-1.57, 8.69, 29.53], [0.66, 9.43, 28.63], [-3.8, 7.95, 25.92], [-6.04, 7.2, 26.8], [-0.83, 2.74, 38.05], [1.4, 3.48, 37.16], [-2.32, 3.48, 35.23], [-0.08, 4.22, 34.26], [-3.06, 1.99, 32.37], [-0.83, 2.74, 31.42], [-1.57, 1.25, 29.53], [0.66, 1.99, 28.63], [-2.32, 10.92, 25.92], [-1.57, 8.69, 26.8], [0.66, 5.71, 38.05], [2.89, 6.46, 37.16], [-0.83, 6.45, 35.23], [1.4, 7.2, 34.26], [-1.57, 4.97, 32.37], [0.66, 5.71, 31.42], [-0.08, 4.23, 29.53], [2.15, 4.97, 28.63], [2.15, 4.97, 25.92], [-0.08, 4.23, 26.8], [2.14, 8.69, 38.05], [-0.08, 0.5, 37.16], [0.66, 9.43, 35.23], [-1.57, 1.25, 34.26], [-0.08, 7.95, 32.37], [2.15, 8.69, 31.42], [1.4, 7.2, 29.53], [3.64, 7.95, 28.63], [-5.29, 4.97, 25.92], [1.4, 7.2, 26.8], [-6.79, 5.71, 38.05], [-4.55, 6.46, 37.16], [0.66, 1.99, 35.23], [-6.04, 7.2, 34.26], [-0.08, 0.51, 32.37], [-6.78, 5.71, 31.42], [-7.53, 4.23, 29.53], [-5.29, 4.97, 28.63], [-0.83, 6.46, 25.92], [-1.57, 1.25, 26.8], [-5.3, 8.69, 38.05], [-3.06, 9.43, 37.16], [2.15, 4.97, 35.23], [-4.55, 10.18, 34.26], [1.4, 3.48, 32.37], [-5.29, 8.69, 31.42], [-6.04, 7.2, 29.53], [-3.8, 7.95, 28.63], [3.64, 7.95, 25.92], [-3.06, 5.71, 26.8], [-3.81, 11.67, 38.05], [-6.04, 3.48, 37.16], [3.64, 7.94, 35.23], [-7.53, 4.22, 34.26], [2.89, 6.46, 32.37], [-3.8, 11.67, 31.42], [-4.55, 10.18, 29.53], [-2.32, 10.92, 28.63], [-2.32, 3.48, 25.92], [-7.53, 4.23, 26.8]], "relaxed_positions_A": [[-2.23, 6.7, 6.75], [-4.47, 8.92, 6.81], [-4.45, 4.47, 9.9], [-2.24, 6.7, 9.89], [-2.23, 6.7, 13.07], [-4.47, 4.47, 13.07], [-4.47, 4.47, 16.23], [-2.23, 6.7, 16.23], [-2.24, 6.71, 19.38], [-4.47, 4.48, 19.37], [-4.43, 4.45, 22.51], [-2.26, 6.69, 22.45], [-2.23, 11.16, 6.75], [4.46, 8.92, 6.81], [-4.45, 8.94, 9.9], [-2.24, 11.16, 9.89], [-2.23, 11.16, 13.07], [-4.47, 8.93, 13.07], [-4.47, 8.93, 16.23], [-2.23, 11.16, 16.23], [-2.24, 11.18, 19.38], [-4.47, 8.95, 19.4], [-4.46, 9.01, 22.57], [-2.22, 11.2, 22.45], [-6.7, 6.7, 6.75], [-0.01, 4.46, 6.81], [-8.92, 4.47, 9.9], [-6.71, 6.7, 9.89], [-6.7, 6.7, 13.07], [0.0, 0.0, 13.07], [0.0, 0.0, 16.23], [-6.7, 6.7, 16.23], [-6.69, 6.72, 19.41], [0.0, 0.02, 19.41], [0.04, 0.05, 22.58], [-6.65, 6.75, 22.53], [2.23, 6.7, 6.75], [-0.01, 8.92, 6.81], [0.01, 4.47, 9.9], [2.22, 6.7, 9.89], [2.23, 6.7, 13.07], [0.0, 4.47, 13.07], [0.0, 4.47, 16.23], [2.23, 6.7, 16.23], [2.22, 6.72, 19.41], [0.0, 4.48, 19.45], [-0.01, 4.46, 22.66], [2.21, 6.74, 22.53], [-2.23, 2.23, 6.75], [-4.47, 4.46, 6.81], [0.01, 8.94, 9.9], [-2.24, 2.23, 9.89], [-2.23, 2.23, 13.07], [0.0, 8.93, 13.07], [0.0, 8.93, 16.23], [-2.23, 2.23, 16.23], [-2.23, 2.24, 19.39], [-0.01, 8.94, 19.38], [-0.06, 8.9, 22.52], [-2.23, 2.2, 22.49], [-3.81, 4.22, 38.03], [-1.57, 4.97, 37.14], [-5.29, 4.96, 35.21], [-3.06, 5.71, 34.24], [-6.04, 3.48, 32.35], [-3.8, 4.22, 31.4], [-4.55, 2.74, 29.51], [-2.32, 3.48, 28.61], [0.66, 1.99, 25.89], [-4.55, 10.18, 26.78], [-2.32, 7.2, 38.03], [-0.08, 7.94, 37.14], [-3.81, 7.94, 35.21], [-1.57, 8.69, 34.24], [-4.55, 6.46, 32.35], [-2.32, 7.2, 31.4], [-3.06, 5.71, 29.51], [-0.83, 6.46, 28.61], [0.67, 9.44, 25.93], [-4.55, 2.73, 26.78], [-0.83, 10.18, 38.03], [-3.06, 1.99, 37.14], [-2.32, 10.92, 35.21], [-4.55, 2.73, 34.24], [-3.06, 9.43, 32.35], [-0.83, 10.18, 31.4], [-1.57, 8.69, 29.51], [0.66, 9.43, 28.62], [-3.8, 7.94, 25.92], [-6.04, 7.2, 26.77], [-0.83, 2.73, 38.03], [1.4, 3.48, 37.14], [-2.32, 3.48, 35.21], [-0.08, 4.22, 34.24], [-3.06, 1.99, 32.35], [-0.83, 2.74, 31.4], [-1.57, 1.25, 29.51], [0.66, 1.99, 28.61], [-2.32, 10.92, 25.87], [-1.57, 8.69, 26.78], [0.66, 5.71, 38.03], [2.89, 6.46, 37.14], [-0.83, 6.45, 35.21], [1.4, 7.2, 34.24], [-1.57, 4.97, 32.35], [0.66, 5.71, 31.4], [-0.08, 4.22, 29.5], [2.15, 4.97, 28.61], [2.15, 4.97, 25.89], [-0.08, 4.22, 26.78], [2.15, 8.69, 38.03], [-0.08, 0.5, 37.14], [0.66, 9.43, 35.21], [-1.57, 1.24, 34.24], [-0.08, 7.95, 32.35], [2.15, 8.69, 31.4], [1.41, 7.2, 29.51], [3.64, 7.95, 28.61], [-5.3, 4.96, 25.93], [1.41, 7.2, 26.77], [-6.78, 5.71, 38.03], [-4.55, 6.46, 37.14], [0.66, 1.99, 35.21], [-6.04, 7.2, 34.24], [-0.08, 0.5, 32.35], [-6.78, 5.71, 31.4], [-7.53, 4.22, 29.51], [-5.29, 4.97, 28.61], [-0.83, 6.46, 25.89], [-1.57, 1.25, 26.78], [-5.3, 8.69, 38.03], [-3.06, 9.43, 37.14], [2.15, 4.96, 35.21], [-4.55, 10.17, 34.24], [1.41, 3.48, 32.35], [-5.29, 8.69, 31.4], [-6.04, 7.2, 29.51], [-3.81, 7.94, 28.61], [3.64, 7.94, 25.92], [-3.06, 5.71, 26.78], [-3.81, 11.66, 38.03], [-6.04, 3.48, 37.14], [3.64, 7.94, 35.21], [-7.53, 4.22, 34.24], [2.89, 6.46, 32.35], [-3.8, 11.67, 31.4], [-4.55, 10.18, 29.5], [-2.32, 10.92, 28.61], [-2.32, 3.48, 25.88], [-7.53, 4.22, 26.78]], "largest_force_eV_per_A": 0.056}, "notes_on_the_results": {"warnings": ["The joined cell has rearranged, moving an atom of Nb in NbP by 2.0 Å, and another search could end elsewhere.", "Alone, the slab of NbP has rearranged, moving an atom of Nb by 2.0 Å, much as in the joined cell. Its bare levels are that slab's, and the work is measured against it.", "The new slab is one more start, and not a search of the face's reconstructions, and the second joined cell is one more placing. A lower joined cell would have a higher work, and could have another line-up and dipole. The comparison with measurements had each search's own bare slabs and joined cell, so it doesn't test a work that is found this way."]}, "run_times": ["structure search with the learned potential PET-MAD and D3 (150 atoms): 249 s on 16 vCPUs (AMD EPYC).", "r²SCAN+rVV10 potentials and edges of a bulk crystal in our DFT code (2 atoms): 3 s on 16 vCPUs (AMD EPYC).", "HSE06 band edges of a bulk crystal in our DFT code (2 atoms): 4 s on 16 vCPUs (AMD EPYC).", "r²SCAN+rVV10 relaxation of a slab in our DFT code (150 atoms): 1,499 s on 16 vCPUs (Intel Xeon).", "r²SCAN+rVV10 single point of a slab in our DFT code, 3 runs (60 to 150 atoms): 47 to 363 s each on 16 vCPUs (Intel Xeon).", "r²SCAN+rVV10 relaxation of a slab in our DFT code, 2 runs (60 to 90 atoms): 30 to 46 s each on 16 vCPUs (Intel Xeon).", "r²SCAN+rVV10 single point of a slab in our DFT code, 2 runs (150 atoms): 114 to 115 s each on 32 vCPUs (AMD EPYC).", "r²SCAN+rVV10 single point of a slab in our DFT code (60 atoms): 73 s on 8 vCPUs (AMD EPYC).", "r²SCAN+rVV10 single point of a slab in our DFT code, 2 runs (90 atoms): 49 to 113 s each on 16 vCPUs (AMD EPYC, Intel Xeon).", "potentials and band edges of a bulk crystal in our DFT code, in r²SCAN+rVV10 (2 atoms): 4 s on 16 vCPUs (Intel Xeon).", "r²SCAN+rVV10 relaxation of a slab in our DFT code, 2 runs (90 to 150 atoms): 194 to 249 s each on 16 vCPUs (AMD EPYC, Intel Xeon).", "search of a film's placings with the learned potential PET-MAD and D3 (150 atoms): 64 s on 16 vCPUs (AMD EPYC).", "HSE06 band edges of CsH, at listed points and over the zone, in our DFT code (2 atoms): 8 s on 16 vCPUs (AMD EPYC)."]}